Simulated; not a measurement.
{"property": "structure and energy of a dislocation's core", "host": "GaSb", "host_structure": "zinc-blende", "dislocation": "perfect 60° dislocation", "burgers_vector": "1/2⟨110⟩, 4.34 Å long", "line": "⟨110⟩", "glide_plane": "{111}", "form": "Ga core: glide set, with a 5/7 ring and a single period; Sb core: glide set, with a 5/7 ring and its core atoms paired along the line (rings as seen along the line)", "series": "The perfect 60° dislocation by host and by form, and the dislocations of GaSb.", "cell": "A periodic cell of 288 atoms, 8.7 Å long along the line, has two straight dislocations of opposite sign. Each lies 21 Å from the nearest other, and the cell was strained to cancel its mean stress, except along the line. They were begun undissociated, and the cell is too small for widely split partials. The two cores are chemically unlike, and can carry opposite charges, which shifts each one's electrostatic potential.", "method": "Plane-wave PAW DFT, at 0 K, with no vibrations or spin–orbit coupling. Every run has a cutoff of 330 eV (the middle of its fade, and below the program's default for many elements), with the DFT code's larger frozen core for Sb, and Gaussian smearing of 0.01 eV. r²SCAN relaxed the structures, at its own lattice. The values in HSE06 and a dielectric-dependent r²SCAN hybrid (6.4% exact exchange, which is 1/ε∞ in r²SCAN) are single points on those. Each supercell's energy follows the DFT code's search for lower electronic states, magnetic ones included. Forces are under 0.005 eV/Å on a 1×1×2 k-mesh that is shifted by a quarter step. The final energies and bands are on Γ-centred meshes, of 1×1×6 in r²SCAN, and 1×1×4 in HSE06 and the dielectric-dependent r²SCAN hybrid.", "search": "Classical potentials, fitted to other crystals of this sort or to this one, relaxed 9527 starts from elasticity, some after heating. DFT relaxed 4 of their low or well-known forms. The learned potential PET-MAD then relaxed 320 random leaps from the lowest, and DFT relaxed 3 of its other forms. Only neutral, stoichiometric cells of this period were tried.", "definition": "Energies are for each Å of one dislocation, as the mean of the two. The excess is over the same atoms in the perfect crystal, and depends on this cell. The core's energy is that less the array's anisotropic elastic energy, such that a lone dipole of width d along x has 2 E_core + 2 K ln(d/b). So it depends on the choice of b as the core's radius. The excess volume is the cell's over the crystal's for the same atoms, at the crystal's length along the line. Forms are compared by the core's energy, with r²SCAN's elastic energies in every method.", "known_errors": "This kind of calculation missed its check against measurements. Only 4 of 11 HSE06 level depths were within a factor of 1.5 (median error 61%), and those of partials in CdTe, ZnSe and GaN, which charge each other in these cells, were 680–850% too deep. r²SCAN matched 9 of 11 imaged forms, no better than guessing, missing AlN's edge and GaN's mixed core. Two spacings in CdTe were 1% and 11% too wide. Energies and bond lengths are unchecked. For the lowest forms of 12 partials and Lomer dislocations, a cell with 1.8 times the atoms changed the core's energy by 0.005 eV/Å (2%) on average, and the array's HSE06 gap by 0.05 eV (5%). Split and metallic cores can change several times as much. In 19 random cases, twice as many leaps from another seed found a lower form twice, by up to 0.015 eV/Å (4%), and once missed the first search's, by 0.07 eV/Å (12%). In 58 tests of r²SCAN, PBEsol and RPBE on small cells, these settings gave forces within 0.5% of those at 600 eV with the default cores.", "excess_energy_eV_per_ang": {"r²SCAN": 0.786, "HSE06": 0.798, "dielectric-dependent r²SCAN hybrid": 0.811}, "agreement": "They span 0.025 eV/Å, or 3% of their mean size.", "in_r²SCAN": {"core_energy_eV_per_ang": 0.224, "elastic_energy_eV_per_ang": 0.562, "prefactor_K_eV_per_ang": 0.396, "excess_volume_ang3_per_ang": 2.2, "crystal": {"lattice_ang": {"a": 6.134}, "stiffness_GPa": {"C11": 87, "C12": 37, "C44": 44}}}, "forms": {"energy_over_r²SCAN's_lowest_form_eV_per_ang": {"glide set, with a 5/7 ring and a single period (rings as seen along the line)": {"r²SCAN": 0.0, "HSE06": 0.0, "dielectric-dependent r²SCAN hybrid": 0.0}, "Ga core: glide set, with a 5/7 ring and a single period; Sb core: glide set, with a 5/7 ring and its core atoms paired along the line (rings as seen along the line)": {"r²SCAN": 0.02, "HSE06": 0.021, "dielectric-dependent r²SCAN hybrid": 0.023}, "first core: another bonding, which relaxed from the start 'shuffle set, reconstructed', split or spread over 8 Å; second core: shuffle set, reconstructed, split or spread over 7 Å": {"r²SCAN": 0.088, "HSE06": 0.105, "dielectric-dependent r²SCAN hybrid": 0.1}}, "agreement": "No method puts another form more than 0.005 eV/Å below r²SCAN's lowest.", "starts_that_gave_no_form_of_their_own": {"shuffle set, with a fivefold column": "The two dislocations glided towards each other."}}, "Kohn_Sham_levels": {"about": "In eV above the perfect crystal's valence edge, as the potential at the atoms farthest from the cores places it, and at the mesh's k-points. Each lowest_empty_level includes any fall that r²SCAN finds on a mesh with 3×3 points across the line, which catches valleys away from Γ. They include the shifts from the array's strain. Where has_gap is false, bands overlap or are partly filled. bands has up to four filled and four empty ones that reach into the gap (in a magnetic cell each is one spin's), each as its lowest and highest level, its filling, and at its end nearest mid-gap its shares within 2.3 bonds of the Ga core and the Sb core (where an even spread gives 0.11).", "r²SCAN": {"crystal's_gap": 0.42, "highest_filled_level": 0.11, "lowest_empty_level": 0.24, "has_gap": true}, "HSE06": {"crystal's_gap": 0.78, "highest_filled_level": 0.18, "lowest_empty_level": 0.51, "has_gap": true, "bands": [[-0.23, 0.09, 1.0, 0.07, 0.25], [0.13, 0.18, 1.0, 0.02, 0.64], [0.51, 1.1, 0.0, 0.13, 0.21]]}, "dielectric-dependent r²SCAN hybrid": {"crystal's_gap": 0.7, "highest_filled_level": 0.14, "lowest_empty_level": 0.45, "has_gap": true}}, "structure_in_r²SCAN": {"about": "z is along the line, and y normal to {111}. The atoms nearest to a core are given as element, x, y and z in Å from its middle, and Löwdin charge in e (less the cell's mean). Atoms count as bonded within 1.2 times the crystal's bond, and like ones that share no unlike neighbour within 1.22 times their covalent radii's sum and 1.4 bonds (1.5 if both lack a neighbour). A core is named after the element of most of its oddly bonded atoms.", "cell_ang": [[20.5, -21.36, -0.93], [24.54, 21.36, 0.74], [0.0, 0.0, 8.67]], "Ga core": {"period_ang": 4.34, "in_8.67_ang_of_line": {"rings_of_3_4_5_or_7_atoms": {"5": 2, "7": 6}, "atoms_without_their_four_usual_neighbours": {"Ga bonded to 1 Ga and 2 Sb": 2, "Ga bonded to 1 Ga and 3 Sb": 2}}, "shortest_and_longest_bonds_ang": {"Ga–Sb": [2.58, 2.84], "Ga–Ga": [2.43, 2.43]}, "least_and_greatest_bond_angle_deg": [92, 143], "least_and_greatest_Voronoi_volume_percent_over_the_crystal's": [-6.8, 13.6], "electron's_potential_energy_around_it_over_the_far_atoms'_eV": -0.01, "atoms": ["Ga -0.17 0.76 6.98 -0.01", "Ga -0.17 0.76 2.64 0.00", "Ga 2.15 0.60 7.71 -0.25", "Ga 2.15 0.60 3.37 -0.25", "Sb -2.35 -0.60 2.33 0.19", "Sb -2.35 -0.60 6.66 0.19", "Sb -0.63 3.12 5.91 0.18", "Sb -0.63 3.12 1.57 0.18", "Sb 3.14 -0.55 5.50 0.22", "Sb 3.15 -0.55 1.16 0.22", "Ga -1.69 -3.23 2.69 -0.19", "Ga -1.69 -3.23 7.02 -0.19", "Ga -3.68 0.31 0.11 -0.19", "Ga -3.69 0.31 4.44 -0.19", "Sb -0.21 -3.96 0.58 0.18", "Sb -0.21 -3.96 4.92 0.18", "Ga 2.50 -3.18 5.25 -0.19", "Ga 2.50 -3.18 0.91 -0.19", "Sb 2.87 3.13 7.92 0.22", "Sb 2.88 3.13 3.58 0.22", "Ga -1.87 3.98 3.75 -0.22", "Ga -1.87 3.99 8.09 -0.22", "Ga 1.77 4.09 1.44 -0.24", "Ga 1.77 4.09 5.78 -0.24"]}, "Sb core": {"period_ang": 8.67, "in_8.67_ang_of_line": {"rings_of_3_4_5_or_7_atoms": {"5": 5, "7": 6}, "atoms_without_their_four_usual_neighbours": {"Sb bonded to 2 Ga and 2 Sb": 2, "Sb bonded to 3 Ga and 1 Sb": 2}}, "shortest_and_longest_bonds_ang": {"Ga–Sb": [2.59, 2.88], "Sb–Sb": [2.86, 3.11]}, "least_and_greatest_bond_angle_deg": [73, 156], "least_and_greatest_Voronoi_volume_percent_over_the_crystal's": [-7.0, 15.1], "electron's_potential_energy_around_it_over_the_far_atoms'_eV": 0.05, "atoms": ["Sb 0.89 -1.04 0.87 0.11", "Sb 0.97 -1.22 3.77 0.14", "Sb -1.29 -0.96 7.33 0.08", "Sb -1.83 -0.98 3.23 0.25", "Ga -2.40 0.05 0.85 -0.19", "Ga -2.72 0.13 5.46 -0.24", "Ga 3.11 0.03 8.66 -0.22", "Ga 3.14 0.21 4.26 -0.20", "Sb -1.72 2.69 1.23 0.18", "Sb -1.79 2.71 5.57 0.18", "Sb 2.46 2.65 8.14 0.19", "Ga 0.97 3.48 5.90 -0.16", "Ga 0.98 3.50 1.52 -0.17", "Sb 2.45 2.76 3.80 0.19", "Ga 1.36 -3.59 0.51 -0.24", "Ga 1.32 -3.67 4.69 -0.25", "Ga -2.13 -3.45 7.28 -0.24", "Ga -2.19 -3.59 2.95 -0.25", "Sb 4.37 -0.78 6.48 0.23", "Sb 4.52 -0.75 2.17 0.22", "Sb -1.06 -4.51 0.73 0.23", "Sb -1.08 -4.55 5.09 0.22", "Ga -3.01 3.66 3.38 -0.20", "Ga -3.01 3.68 7.75 -0.19", "Sb 2.50 -4.38 6.93 0.25"]}}, "run_times": ["r²SCAN relaxations of a clean dipole's atoms and cell, in the DFT code, 4 runs (288 atoms): 53 to 95 s each on one H200.", "r²SCAN band edges of a clean dipole, in the DFT code, 2 runs (288 atoms): 114 to 159 s each on 16 vCPUs (AMD EPYC).", "r²SCAN band edges of a clean dipole, in the DFT code (288 atoms): 51 s on one H100.", "r²SCAN single point of a clean dipole, with a search for lower electronic states, in the DFT code (288 atoms): 34 s on one H200.", "HSE06 single point of a clean dipole, with a search for lower electronic states, in the DFT code (288 atoms): 62 s on one H100.", "dielectric-dependent r²SCAN hybrid single point of a clean dipole, with a search for lower electronic states, in the DFT code (288 atoms): 68 s on one H200.", "a search for other forms of the cores, with the learned potential PET-MAD, 2 runs (288 atoms): 389 to 537 s each on 16 vCPUs (AMD EPYC, Intel Xeon).", "r²SCAN single point of the perfect supercell, with a search for lower electronic states, in the DFT code (288 atoms): 39 s on one H100.", "HSE06 single point of the perfect supercell, with a search for lower electronic states, in the DFT code (288 atoms): 43 s on one H200.", "dielectric-dependent r²SCAN hybrid single point of the perfect supercell, with a search for lower electronic states, in the DFT code (288 atoms): 51 s on one H200.", "r²SCAN relaxations of a clean dipole's atoms and cell, in the DFT code, 2 runs (288 atoms): 56 to 65 s each on one H100."]}